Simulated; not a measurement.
{"formula": "Ga2GeO4", "space_group": "Ama2", "property": "surface energy and band edges", "of": {"face": "(1 2 0)", "terminations": ["GaO, with Ge at 0.15 Å beneath it as cut", "Ga, with O at 0.14 Å beneath it as cut"]}, "method": {"name": "r²SCAN on a slab", "program": "dft"}, "notes": ["The cut breaks 6.1 Ga–O (1.78 to 1.89 Å) and 2.0 Ge–O (1.98 Å) bonds per nm², for the two new faces together.", "The slab's two sides differ, so its energy and stress are their means, and any pair of numbers is in the order of the terminations.", "The slab is bare and stoichiometric. A learned potential (PET-OMat) chose its cut.", "The remaining notes are on the crystal's structure and ground state.", "The gap in r²SCAN is typically 20 to 30% too narrow, by our tests."], "caution": "Some of these results are doubtful; see the notes after them.", "values": {"mean_surface_energy_J_per_m2": null, "ionisation_energy_eV": null, "electron_affinity_eV": null}, "structure": {"cell": {"a": 8.284, "b": 9.78, "c": 5.077}, "sites": [["Ga", "8c", 0.0505, 0.1667, 0], ["Ge", "4b", 0.25, 0.0807, 0.4879], ["O", "4a", 0, 0, 0.1148], ["O", "4b", 0.25, 0.1902, 0.1768], ["O", "8c", 0.0786, 0.1971, 0.6438]], "relaxed_in": "r²SCAN", "starting_structure": "a guess, made by putting other elements into another crystal's structure, and relaxing or resizing it with learned potentials", "slab": {"atoms": 70, "thickness_A": 21.1, "surface_cell": {"a": 5.08, "b": 9.95, "gamma": 75.2}}}, "ground_state": {"method": "r²SCAN", "program": "dft", "energy_above_hull_meV_per_atom": 124, "magnetic_order": "none"}, "notes_on_the_results": {"notes": ["As cut, the slab has an electric field inside, from a polar cut or from charge that passes between its sides, and it wasn't relaxed. Another termination of this face needn't have one. Such a field tilts a slab's levels, and makes its energy depend on its thickness. So its figures are unreliable, and none is given as a value."], "on_the_method": {"known_error": "None applies, since it gives no value."}}, "run_times": {"this_property": ["The learned potential PET-OMat, first guess at the structure, which DFT may not use (14 atoms): 11 s on 4 vCPUs (AMD EPYC).", "The learned potential PET-OMat, screening and relaxations of candidate slabs, 4 runs (at most 128 atoms): from 2.0 min (1 face) to 11 min (13 faces) on 16 vCPUs (AMD EPYC), summing to 22 min.", "r²SCAN single point, 23 runs: from 11 s (28 atoms, 16 k-points, cell with vacuum) to 9.8 min (140 atoms, 36 k-points, cell with vacuum) on 16 vCPUs (AMD EPYC), summing to 30 min.", "r²SCAN single point, 9 runs: from 8 s (14 atoms, 48 k-points) to 30 s (42 atoms, 6 k-points, cell with vacuum) on 4 vCPUs (AMD EPYC), summing to 2.7 min.", "r²SCAN relaxation in a fixed cell, 10 runs (cell with vacuum): from 20 s (28 atoms, 12 k-points, 6 steps) to 2.7 min (140 atoms, 4 k-points, 11 steps) on 16 vCPUs (AMD EPYC), summing to 9.1 min.", "r²SCAN single point with band energies, 5 runs (cell with vacuum): from 45 s (42 atoms, 16 k-points, bands at 38 k-points) to 3.2 min (140 atoms, 6 k-points, bands at 14 k-points) on 16 vCPUs (AMD EPYC), summing to 8.8 min.", "r²SCAN single point with band energies, 2 runs (14 atoms, bands at 1 k-point): 8 s (32 k-points) and 8 s (48 k-points) on 4 vCPUs (AMD EPYC).", "HSE06 single point with band energies (14 atoms, 32 k-points, bands at 2 k-points): 15 s on 16 vCPUs (AMD EPYC).", "HSE06 single point, 5 runs (cell with vacuum): from 30 s (28 atoms, 9 k-points) to 3.3 min (84 atoms, 4 k-points) on 16 vCPUs (AMD EPYC), summing to 7.2 min.", "Together these used 21 vCPU-hours.", "These runs were for 7 cuts of its faces together."]}}